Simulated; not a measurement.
{"formula": "Ca2Pd3Au9", "space_group": "C222", "property": "Bader charges", "method": {"name": "r²SCAN, with Bader's analysis of the density", "program": "our DFT code", "known_error": "In our tests on over 100 crystals, our DFT code's and VASP's mean charges of an element differed by 0.01 e in the median, and by about 0.3 e at most, in perchlorates, where our DFT code's match a calculation with all the electrons."}, "notes": ["Sites are numbered by element in the order of the structure's list, and are given only where an element's atoms differ by 0.05 e or more.", "A Bader charge is not an oxidation state: in a salt it's usually smaller, and in an alloy it also counts how the atoms share the space.", "Our own script averages the atoms' charges, and gives any maximum of the density on a bond between two like atoms of a non-metal or metalloid to those atoms.", "Electrons between the atoms, as in an electride, count as an atom's unless the density has a maximum there.", "The values leave out spin–orbit coupling."], "structure": {"cell": {"a": 5.415, "b": 9.856, "c": 9.849}, "sites": [["Ca", "4k", 0.25, 0.25, 0.7484], ["Pd", "2a", 0, 0, 0], ["Pd", "2b", 0, 0.5, 0], ["Pd", "2c", 0.5, 0, 0.5], ["Au", "2d", 0, 0, 0.5], ["Au", "4k", 0.25, 0.25, 0.047], ["Au", "4k", 0.25, 0.25, 0.4458], ["Au", "8l", 0.2476, 0.4496, 0.2464]], "relaxed_in": "r²SCAN", "starting_structure": "a guess, made by putting other elements into another crystal's structure, and relaxing or resizing it with learned potentials"}, "values": {"mean_charges_e": {"Ca": 1.49, "Pd": -0.01, "Au": -0.33}, "charges_of_unlike_sites_e": {"Au1": -0.13, "Au2": -0.36, "Au3": -0.34, "Au4": -0.35}, "mean_basin_volumes_Å3": {"Ca": 13.1, "Pd": 16.4, "Au": 20.8}}, "ground_state": {"method": "r²SCAN", "program": "our DFT code", "energy_above_hull_meV_per_atom": 0, "magnetic_order": "none"}, "run_times": {"this_property": ["Our DFT code, r²SCAN single point with Bader charges (14 atoms, 405 k-points): 27 s on 16 vCPUs (AMD EPYC)."]}}